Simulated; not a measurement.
{"series": "Adsorption of the hydrides of Si, P, S and Cl on Si(100)-(2×1), with one NH₂ and one H on each dimer, and every NH₂ on the same side of the row", "what_changes": "the element", "about": "These values are gathered from the members' own records, and the series may have further members that aren't given here. A pair of members is compared in the methods that have both. The methods disagree on it if two put it in opposite orders, each by more than any stated margin, and it's otherwise too close to tell if one is within that margin. Signs are counted likewise. A percentage is null where the mean size is within the margin. Agreement between methods doesn't show that they're right.", "quantities": [{"quantity": "adsorption energy, in eV", "methods_and_checks": ["Plane-wave PAW DFT, with one adsorbate in a periodic slab's cell. A learned potential proposed the poses, r²SCAN+rVV10 relaxed the best, and the other functionals took its lowest structure, which they relaxed again on metals and left as it was elsewhere, so another form may be lower in them. Each value is for the lowest structure found in which the adsorbate stays whole, counted from the clean slab and the free adsorbate, and is negative for binding. A member that reacted in every start, or in effect in its lowest structure, is missing. Reactions weren't searched for and no barrier was calculated, so a member with no remark on a lower product may be only metastable too. Members can also differ in their cell, as each one's coverage shows, and unlike surfaces in their slab's thickness and in how fully they're ended."], "members": [{"member": "SiH4", "note": "0.8 per nm²; no bond to the surface; its class is unchecked against measurements", "r²SCAN+rVV10": -0.2, "rev-vdW-DF2": -0.19, "RPBE-D3": -0.18, "HSE06-D3": -0.27, "ωB97M-V": -0.25}, {"member": "PH3", "note": "0.8 per nm²; no bond to the surface; its class is unchecked against measurements", "r²SCAN+rVV10": -0.21, "rev-vdW-DF2": -0.21, "RPBE-D3": -0.2, "HSE06-D3": -0.28, "ωB97M-V": -0.24}, {"member": "H2S", "note": "0.8 per nm²; hydrogen-bonded; its class is unchecked against measurements", "r²SCAN+rVV10": -0.34, "rev-vdW-DF2": -0.33, "RPBE-D3": -0.35, "HSE06-D3": -0.39, "ωB97M-V": -0.29}, {"member": "HCl", "note": "0.8 per nm²; no bond to the surface; the search also met a lower product of a reaction, at -0.91 eV in r²SCAN+rVV10; its class is unchecked against measurements", "r²SCAN+rVV10": -0.25, "rev-vdW-DF2": -0.24, "RPBE-D3": -0.23, "HSE06-D3": -0.28, "ωB97M-V": -0.22}], "agreement": {"margin": 0.05, "all methods": {"on_each_member's_sign": {"agree": 4, "disagree": 0}, "on_each_pair's_order": {"agree": 1, "disagree": 0, "too_close_to_tell": 5}}, "rev-vdW-DF2 against r²SCAN+rVV10": {"on_each_member's_sign": {"agree": 4, "disagree": 0}, "on_each_pair's_order": {"agree": 3, "disagree": 0, "too_close_to_tell": 3}, "mean_difference": 0.0075, "mean_absolute_difference_as_percent_of_the_mean_size": 3.0, "mean_absolute_difference_in_changes_between_members_as_percent_of_their_mean_size": 6.5}, "RPBE-D3 against r²SCAN+rVV10": {"on_each_member's_sign": {"agree": 4, "disagree": 0}, "on_each_pair's_order": {"agree": 3, "disagree": 0, "too_close_to_tell": 3}, "mean_difference": 0.01, "mean_absolute_difference_as_percent_of_the_mean_size": 6.0, "mean_absolute_difference_in_changes_between_members_as_percent_of_their_mean_size": 21.7}, "HSE06-D3 against r²SCAN+rVV10": {"on_each_member's_sign": {"agree": 4, "disagree": 0}, "on_each_pair's_order": {"agree": 3, "disagree": 0, "too_close_to_tell": 3}, "mean_difference": -0.055, "mean_absolute_difference_as_percent_of_the_mean_size": 22.0, "mean_absolute_difference_in_changes_between_members_as_percent_of_their_mean_size": 30.4}, "ωB97M-V against r²SCAN+rVV10": {"on_each_member's_sign": {"agree": 4, "disagree": 0}, "on_each_pair's_order": {"agree": 1, "disagree": 0, "too_close_to_tell": 5}, "mean_difference": 0.0, "mean_absolute_difference_as_percent_of_the_mean_size": 16.0, "mean_absolute_difference_in_changes_between_members_as_percent_of_their_mean_size": 78.3}}}]}